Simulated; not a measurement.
{"formula": "RbAuI6", "space_group": "P-1", "property": "effective masses", "method": {"name": "r²SCAN+rVV10 without spin–orbit coupling or phonons, as the bare bands' conductivity masses, averaged over each edge's carriers at 300 K", "program": "The DFT code and BoltzTraP2 26.3.1", "known_error": "We have no test on the edges of a gap that may lie between d levels, whose masses depend strongly on the functional."}, "notes": ["A carrier's mass is the harmonic mean over directions.", "The distance to the next band is the least at one k-point, among the states within 0.1 eV of the edge.", "Spin–orbit coupling on its heavy atoms can change the masses markedly.", "Coordinates of k are in the reciprocal axes of the conventional cell."], "caution": "The crystal's structure or ground state is in some doubt; see the notes after the results.", "structure": {"cell": {"a": 6.009, "b": 7.524, "c": 7.687, "alpha": 98.57, "beta": 97.78, "gamma": 104.6}, "sites": [["Rb", "1a", 0, 0, 0], ["Au", "1f", 0.5, 0, 0.5], ["I", "2i", 0.2137, 0.5696, 0.1209], ["I", "2i", 0.2662, 0.2367, 0.6149], ["I", "2i", 0.3861, 0.8011, 0.7479]], "relaxed_in": "r²SCAN+rVV10", "starting_structure": "a guess, made by putting other elements into another crystal's structure, and relaxing or resizing it with learned potentials"}, "values": {"electron_mass_mₑ": 0.92, "electron_masses_by_direction_mₑ": {"at 5° from [10−1]": 0.53, "at 9° from b": 0.81, "at 24° from [111]": 8.2}, "electron_density_of_states_mass_mₑ": 1.9, "effective_density_of_conduction_states_at_300_K_per_cm3": 6.7e+19, "conduction_bottom_at": "near k = (−0.11, 0.45, 0.37)", "distance_to_the_next_conduction_band_eV": 0.85, "hole_mass_mₑ": 1.3, "hole_masses_by_direction_mₑ": {"at 18° from the normal to the ac plane": 0.77, "at 24° from [1−11]": 1.4, "at 12° from [10−1]": 3.7}, "hole_density_of_states_mass_mₑ": 1.6, "effective_density_of_valence_states_at_300_K_per_cm3": 5.2e+19, "valence_top_at": "zone-boundary point k = (0.5, 0, −0.5)", "distance_to_the_next_valence_band_eV": 0.14}, "ground_state": {"method": "r²SCAN+rVV10", "program": "dft", "energy_above_hull_meV_per_atom": 6, "magnetic_order": "none"}, "notes_on_the_results": {"notes": ["The remaining notes are on the crystal's structure and ground state.", "The crystal's relaxation moved far from the starting structure.", "Learned potentials relaxed some other structures of this formula and put them higher, and DFT didn't calculate them, so one may still be lower.", "In our tests on compounds of Rh, Ir, Pd, Pt or Au with oxygen or a halogen, so narrow a gap in r²SCAN+rVV10 was typically 45 to 65% narrower than HSE06's, which may itself be too wide."]}, "run_times": {"this_property": ["r²SCAN+rVV10 single point with band energies, 5 runs (8 atoms, 80 k-points): from 15 s (bands at 88 k-points) to 30 s (bands at 320 k-points) on 16 vCPUs (Intel Xeon), summing to 2.0 min.", "BoltzTraP2, band interpolation and Boltzmann transport (8 atoms, 4 bands, 603 irreducible k-points): 8 s on 4 vCPUs (AMD EPYC).", "Together these used 33 vCPU-minutes."]}}